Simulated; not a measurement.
{"formula": "YSi3N5", "space_group": "P2_12_12_1", "property": "lattice thermal conductivity", "of": {"temperature_K": 600}, "method": {"name": "the phonons' Boltzmann equation with three-phonon, four-phonon and isotope scattering, and wave-like tunnelling between branches, on forces from r²SCAN", "program": "The DFT code, phono3py 4.13 and FourPhonon 1.3, with our own scripts for the force constants", "known_error": "In our test of r²SCAN near 300 K on 44 crystals that are bonded in three dimensions, it lay typically 13% above single crystals' measured values and 50% above polycrystals', and one in ten was off by a factor of 2."}, "notes": ["The crystal is taken as perfectly ordered, and any mixing of its elements on one kind of site, as in a solid solution, would usually lower the conductivity, and greatly if their masses differ widely.", "The conductivity is a mean over directions, for the perfect lattice as it is at 0 K, whether or not that survives to this temperature.", "The force constants were fitted to the forces in 70 randomly displaced supercells, with Born charges found by perturbation theory with r²SCAN.", "The strongest bonds set the cubic forces' share, which says little of a loosely held atom.", "The carriers' medians are weighted by the heat that each mode carries, and that of the free path needn't be the product of the other two. These medians follow whichever modes still carry the heat, so more scattering can raise them.", "Branches are counted from the lowest at each wavevector.", "The phonons' mesh has 135 wavevectors, and a listed mode's share of the heat is that of all its equivalent wavevectors together. The modes nearest Γ also stand for the longer waves that the mesh misses, so their shares, and those of the lowest frequencies, depend on the mesh. The four-phonon rates are sampled at random, so the lifetime and share of a mode that is scattered mostly that way can be far off.", "Tunnelling between branches is in the conductivity, and is left out of the shares of the heat and of the medians.", "An element's sites are numbered in the order in which the structure lists them.", "Wavevectors q are in the reciprocal axes of the conventional cell.", "The remaining notes are on the crystal's structure and ground state.", "The gap in r²SCAN is typically 20 to 30% too narrow, by our tests."], "values": {"conductivity_W_per_m_K": 2.8, "conductivity_by_axis_W_per_m_K": {"a": 3.0, "b": 2.9, "c": 2.4}, "isotopically_pure_conductivity_W_per_m_K": 2.8, "conductivity_in_100_nm_grains_W_per_m_K": 2.4, "conductivity_by_axis_within_one_100_nm_grain_W_per_m_K": {"a": 2.6, "b": 2.5, "c": 2.2}, "frequency_below_which_heat_is_carried_in_100_nm_grains_cm-1": {"50%": 99, "90%": 541}, "percent_of_heat_by_the_lowest_three_branches_in_100_nm_grains": 49, "lattice_thermal_diffusivity_mm2_per_s": 0.89, "isochoric_heat_capacity_MJ_per_m3_K": 3.09, "heat_carriers": {"median_free_path_nm": 10, "median_speed_km_per_s": 3.4, "median_lifetime_ps": 3.4, "percent_of_heat_capacity_that_carries_half_the_heat": 0.47}, "frequency_below_which_heat_is_carried_cm-1": {"50%": 75, "90%": 492}, "percent_of_heat_by_frequency_cm-1": {"0 to 100": 58, "100 to 200": 12, "200 to 300": 7, "300 to 400": 7, "400 to 500": 7, "500 to 600": 3, "600 to 700": 2, "700 to 800": 1, "over 800": 5}, "percent_of_heat_by_branch": {"1": 23, "2": 21, "3": 14, "4": 1, "5": 1, "6": 0, "7 to 108": 40}, "modes_that_carry_the_most_heat": [{"branch": 3, "at": "q = (0, 1/5, 0)", "equivalent_wavevectors": 2, "frequency_cm-1": 76, "speed_km_per_s": 7.4, "lifetime_ps": 7.2, "percent_of_heat": 5.9}, {"branch": 3, "at": "q = (1/9, 0, 0)", "equivalent_wavevectors": 2, "frequency_cm-1": 69, "speed_km_per_s": 7.7, "lifetime_ps": 7.5, "percent_of_heat": 5.9}, {"branch": 1, "at": "q = (1/9, 0, 1/3)", "equivalent_wavevectors": 4, "frequency_cm-1": 59, "speed_km_per_s": 4.2, "lifetime_ps": 8.6, "percent_of_heat": 4.3}, {"branch": 1, "at": "q = (0, 1/5, 1/3)", "equivalent_wavevectors": 4, "frequency_cm-1": 60, "speed_km_per_s": 4.1, "lifetime_ps": 8.9, "percent_of_heat": 4.3}, {"branch": 2, "at": "q = (1/9, 1/5, 0)", "equivalent_wavevectors": 4, "frequency_cm-1": 59, "speed_km_per_s": 4.1, "lifetime_ps": 8.7, "percent_of_heat": 3.7}, {"branch": 1, "at": "q = (1/9, 0, 0)", "equivalent_wavevectors": 2, "frequency_cm-1": 38, "speed_km_per_s": 4.5, "lifetime_ps": 13, "percent_of_heat": 3.5}, {"branch": 2, "at": "q = (0, 0, 1/3)", "equivalent_wavevectors": 2, "frequency_cm-1": 50, "speed_km_per_s": 4.6, "lifetime_ps": 7.9, "percent_of_heat": 3.2}, {"branch": 1, "at": "q = (1/9, 1/5, 1/3)", "equivalent_wavevectors": 8, "frequency_cm-1": 68, "speed_km_per_s": 3.5, "lifetime_ps": 5.2, "percent_of_heat": 3.1}], "heat_capacity_weighted_anharmonic_linewidth_percent_of_frequency": 2.5, "cubic_forces_at_classical_thermal_displacements_percent_of_harmonic": 16, "four_phonon_percent_of_heat_carrying_phonons_scattering": 18, "tunnelling_percent_of_conductivity": 36}, "structure": {"cell": {"a": 4.715, "b": 7.74, "c": 11.158}, "sites": [["Y", "4a", 0.0034, 0.0536, 0.3201], ["Si", "4a", 0.0039, 0.7914, 0.5824], ["Si", "4a", 0.0318, 0.6626, 0.8354], ["Si", "4a", 0.0412, 0.9634, 0.0399], ["N", "4a", 0.0782, 0.8431, 0.9163], ["N", "4a", 0.1812, 0.8819, 0.1693], ["N", "4a", 0.183, 0.7045, 0.6994], ["N", "4a", 0.2048, 0.4782, 0.9002], ["N", "4a", 0.2275, 0.1452, 0.9839]], "relaxed_in": "r²SCAN", "starting_structure": "a guess, made by putting other elements into another crystal's structure, and relaxing or resizing it with learned potentials"}, "ground_state": {"method": "r²SCAN", "program": "dft", "energy_above_hull_meV_per_atom": 31, "magnetic_order": "none"}, "notes_on_the_results": {"notes": ["The conductivity would be 19% higher without four-phonon scattering, and unchanged in the relaxation-time approximation.", "Our own correction for the longest sound waves, which phono3py's mesh samples poorly, gives 12% of the conductivity.", "The grains' walls are taken to scatter every phonon. The conductivity in grains includes 0.99 W/(m K) of tunnelling, which was calculated again with the walls' scattering added to the modes' widths. The values by axis within one grain include tunnelling.", "Tunnelling isn't calculated again for the mean values without four-phonon scattering and with one isotope of each element, but is held at 0.99 W/(m K).", "By the fitted force constants, the lowest optical mode at Γ is 97 cm⁻¹, with 45% of its kinetic energy on N (24% on N1 and 13% on N4), 42% on Y and 13% on Si; and the lowest mode of the waves that double the cell, at q = (0, 0, 1/2), is 65 cm⁻¹, with 47% of its kinetic energy on Y, 28% on N (11% on N1) and 24% on Si. A mode can be low because its atoms are heavy, so these shares needn't show which atom is held most loosely.", "A separate calculation of its harmonic spectrum, by frozen waves, found no imaginary mode at its own wavevectors."]}, "run_times": {"this_property": ["Drawing of randomly displaced supercells: 5 s on 4 vCPUs (AMD EPYC).", "r²SCAN single point, 74 runs: from 8 s (108 atoms, 4 k-points) to 41 s (180 atoms, 6 k-points) on 16 vCPUs (AMD EPYC), summing to 22 min.", "r²SCAN DFPT permittivity and Born charges with their ground state (36 atoms, 30 k-points, further k-points of its own for the field's response): 28 s on 16 vCPUs (AMD EPYC).", "phono3py and FourPhonon, phonon Boltzmann transport with three-phonon scattering and randomly sampled four-phonon processes, after a fit of force constants to given forces (36 atoms, 135 three-phonon q-points): 11 min on 16 vCPUs (AMD EPYC).", "Together these used 8.9 vCPU-hours."]}}